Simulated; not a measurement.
{"formula": "CaGa8", "space_group": "I4/mmm", "property": "orbital make-up of the electronic states", "method": {"name": "r²SCAN, with Löwdin's projections of the states", "program": "our DFT code", "known_error": "In our tests on 61 crystals, our DFT code and VASP agreed within 0.05 eV on a centre and 1 point on a share nine times in ten, but another choice of orbitals often changes a share by 10 to 60% of itself, and typically moves a centre by 0.1 eV, or by 0.3 for an early metal's d and 0.7 for a metal's p."}, "notes": ["Our DFT code projects the states on free atoms' orbitals, made orthogonal by Löwdin's method, and our own script averages over energy, so counts and shares are approximate.", "A shell's centre is the mean energy of the middle 80% of its filled states, over all its element's atoms, and its marks are the means around their 10% and 90% points. Its count includes its share of the bonds, so a formally empty shell has one too.", "Energies are from the Fermi level, and states are counted down to −17 eV. A shell may have gaps between its marks, so its centre is a mean and needn't be a level. Weight in a distant band can pull a mark far out, and the centre too.", "Densities of states are of both spins, and are converged to about 5%, except beside narrow peaks and in dips. Those at the Fermi level are averaged over about 0.1 eV, so beside a steep edge they take in its tail.", "The rest of the states lies in shells that aren't named, such as most elements' outer s, or in no orbital, as between the atoms. Most metals' empty p shells aren't projected on, so their neighbours' counts and shares take in part of that weight.", "The empty d shell of Ca is projected on for the shares, and not for the counts.", "The d shell of Ca is wide enough to take in part of the neighbours' states, so its weight at the Fermi level can be too high."], "values": {"filled_shells": {"Ga 4s": {"electrons_per_atom": 1.3, "centre_eV": -5.42, "lower_mark_eV": -9.9, "upper_mark_eV": -1.3}, "Ga 4p": {"electrons_per_atom": 1.9, "centre_eV": -4.06, "lower_mark_eV": -9.1, "upper_mark_eV": -0.8}}, "states_at_the_fermi_level_per_eV_per_atom": 0.35, "mean_states_per_eV_per_atom_in_ranges_from_the_fermi_level": {"−1.5 to 0 eV": 0.34, "−0.3 to 0 eV": 0.32, "0 to 0.3 eV": 0.38, "0 to 1.5 eV": 0.41}, "shares_at_the_fermi_level_percent": {"Ga 4p": 64, "Ga 4s": 25, "Ca 3d": 8, "the rest": 4}, "states_at_the_fermi_level_per_eV_per_atom_of_its_element": {"Ca 3d": 0.24, "Ga 4s": 0.096, "Ga 4p": 0.25}}, "structure": {"cell": {"a": 8.92, "c": 4.327}, "sites": [["Ca", "2a", 0, 0, 0], ["Ga", "8h", 0.3167, 0.3167, 0], ["Ga", "8i", 0.3485, 0, 0]], "relaxed_in": "r²SCAN", "starting_structure": "a guess, made by putting other elements into a known structure and scaling its cell"}, "ground_state": {"method": "r²SCAN", "program": "our DFT code", "energy_above_hull_meV_per_atom": 172, "magnetic_order": "none"}, "notes_on_the_results": {"notes": ["Within 1.5 eV of the Fermi level the density of states, per eV and atom and averaged over about 0.1 eV, is highest (0.46) at +1.20 eV. Within 1.5 eV of the Fermi level it is lowest (0.29) at −0.65 eV."]}, "run_times": {"this_property": ["Our DFT code, r²SCAN single point with density of states, 2 runs (9 atoms, 9×9×9 k-mesh, 17×17×17 k-mesh for the density of states): 27 to 28 s each on 16 vCPUs (AMD EPYC).", "Of these, the runs added for the analysis of the shells (methods run: r²SCAN) used 7.5 vCPU-minutes.", "Of these, the runs added for the analysis of the Fermi level (methods run: r²SCAN) used 7.2 vCPU-minutes.", "A calculation may also rest on runs that weren't added for it."]}}